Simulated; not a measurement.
{"formula": "BaLa5Zn6", "space_group": "Cmmm", "property": "a calculation that gave no result", "of": {"calculation": "magnetocrystalline anisotropy", "settings": {"functional": "r2SCAN", "self-consistent": false}}, "method": {"name": "magnetocrystalline anisotropy, for the crystal as relaxed in r²SCAN", "program": "dft"}, "caution": "The crystal's structure or ground state is in some doubt; see the notes after the results.", "structure": {"cell": {"a": 5.364, "b": 16.167, "c": 7.578}, "sites": [["Ba", "2a", 0, 0, 0], ["La", "2d", 0, 0, 0.5], ["La", "4i", 0, 0.336, 0], ["La", "4j", 0, 0.3347, 0.5], ["Zn", "4l", 0, 0.5, 0.2703], ["Zn", "8n", 0, 0.1751, 0.2538]], "relaxed_in": "r²SCAN", "starting_structure": "a guess, made by putting other elements into a known structure and scaling its cell"}, "ground_state": {"method": "r²SCAN", "program": "dft", "energy_above_hull_meV_per_atom": 41, "magnetic_order": "ferromagnetic", "kind_of_order_is_decided_in_this_method": false}, "notes_on_the_results": {"notes": ["The anisotropy is not settled, since the spins' response to spin–orbit coupling could not be solved.", "The remaining notes are on the crystal's structure and ground state.", "The magnetic order is undecided, since the lowest states are too close to rank with confidence. DFT often gives a metal weak moments that the real one lacks, so this one's may not be real."]}, "run_times": {"this_calculation": ["r²SCAN single point with force-theorem magnetic anisotropy, stopped by an error (12 atoms, 144 k-points, spin-polarised): 59 s on 16 vCPUs (AMD EPYC)."]}}